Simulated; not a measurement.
{"property": "how strain changes a point defect's energies", "host": "hexagonal La2O3", "formula": "La2O3", "defect": "Hf on a site of La paired with Zr on a site of La", "symbol": "Hf_La–Zr_La", "method": "Plane-wave PAW DFT, in a supercell of 120 sites with one k-point away from Γ, Gaussian smearing of 0.01 eV and no symmetry, at 0 K and without vibrations, dispersion or spin–orbit coupling. Each charge starts from its own lowest site, structure and spin, which a search of many sites, rebonded shapes and random moves had found in r²SCAN and HSE06, without strain and with an older build. HSE06 relaxed the atoms to 0.005 eV/Å without strain, and to 0.01 at each strain of the series. DD-r²SCAN and r²SCAN each moved the atoms again, without strain. Each method has its own lattice and elastic constants, and its cutoff's middle is 510 eV in HSE06, 570 eV in DD-r²SCAN and 570 eV in r²SCAN. DD-r²SCAN is a dielectric-dependent global hybrid on r²SCAN, whose 22.5% of exact exchange is the inverse of r²SCAN's optical permittivity. Each relaxed cell was searched for lower electronic states, with an open shell's net spin held. A strained one starts from the unstrained structure and magnetic order, so another form may come lower under strain. Dipoles come from the stress less the perfect supercell's, averaged over the defect's own symmetry. Charged formation energies have Kumagai and Oba's correction, with r²SCAN's static permittivity and its slope in the strain. Their dipoles take the band edge's own slope, in place of the program's estimated offset.", "known_error": "Against measurements, and as a share of their mean size, HSE06 missed the volumes of 12 dopants in Si, Ge, GaAs and diamond by 20% on average, the pressure shifts of 16 levels in Si, Ge, GaAs and InP by 19%, and the traceless dipoles of 6 defects in Si and diamond by 26%, with every clear sign right. Most of those levels' shifts are largely the band's own. No other host was checked, and so no oxide or nitride.", "definitions": "Strain and stress are positive in tension. The conventional cell's a lies along x and its b in the plane of x and y, and tensors are listed as xx, yy, zz, yz, xz and xy. The elastic dipole is minus the formation energy's slope in the strain, with the atoms' chemical potentials fixed. The relaxation volume is that energy's slope in the pressure, where 1 Å³ is 6.24 meV/GPa. It's the crystal's change of volume at a fixed number of sites. An atom's listed neighbours are only its nearest, and may leave out bonds that are over about a tenth longer. A charged defect's values depend on where its electrons go, and have the Fermi level tied to the valence band's top unless they name the conduction band. Where a strain splits either edge, dipoles and slopes take its mean, while the series takes the highest valence state and the lowest conduction one. In this host two valleys of the valence band's top are nearly level, so its slope is a blend of theirs. Under biaxial strain the crystal is a film on the named plane with a free face, and under uniaxial stress a bar along the named direction with free sides, both by linear elasticity. Slopes are for the printed orientation under each equivalent plane or direction. The series takes at each sign the one that lowers the energy most, as if the defect could turn. Each charge is oriented and turned by itself, so the difference of two charges' printed slopes needn't be a level's. The values hold only for the printed form and its copies under the host's symmetry. Any form on an unlike site or along an unlike bond wasn't strained, though it can lie close in energy and have slopes of the other sign.", "notes": ["By the search it can also take the charge -2, at which it wasn't strained.", "All the methods share a supercell and k-point that needn't have the host's symmetry. Where an unpaired electron has nearly equal orbitals to choose from, that can pick one or turn the dipole."], "host_crystal": {"space_group": "P-3m1", "a_b_c_Å": {"HSE06": [3.919, 3.919, 6.139], "DD-r²SCAN": [3.923, 3.923, 6.111], "r²SCAN": [3.935, 3.935, 6.127]}, "volume_per_atom_Å3": {"HSE06": 16.33, "DD-r²SCAN": 16.29, "r²SCAN": 16.43}, "bulk_modulus_GPa": {"HSE06": 117, "DD-r²SCAN": 121, "r²SCAN": 116}, "elastic_constants_in_HSE06_GPa": {"C11": 215, "C12": 127, "C13": 83, "C14": 35, "C24": -35, "C33": 138, "C44": 63, "C56": 35, "C66": 44}, "band_gap_eV": {"HSE06": 5.28, "DD-r²SCAN": 6.05, "r²SCAN": 4.23}, "gap_under_pressure_meV_per_GPa": {"HSE06": 5.2, "DD-r²SCAN": 3.0, "r²SCAN": 1.8}, "dipole_to_add_per_unit_charge_for_the_conduction_band_in_HSE06_eV": [3.6, 3.6, -1.3, 0.0, 0.0, 0.0]}, "states": [{"charge": 2, "net_spin_μB": 0, "structure_in_HSE06": {"point_group_within_0.1_Å": "m", "in_words": "One Zr has 5 O at 2.00 to 2.15 Å, and lies 0.22 Å from a site of La, which in the perfect crystal has 7 neighbours at a mean 2.53 Å. One Hf has 6 O at 2.11 to 2.17 Å, and lies 0.22 Å from a site of La, which in the perfect crystal has 7 neighbours at a mean 2.53 Å. The host's other largest moves are O by 1.06 Å, O by 0.64 Å, O by 0.51 Å and O by 0.47 Å.", "nearest_atoms_Å": ["Zr 0.00 -1.19 -1.59", "Hf 0.00 1.19 1.57", "O 0.00 0.75 -2.06", "O 1.78 -2.04 -1.05", "O -1.78 -2.04 -1.05", "O 0.00 -2.73 -3.05", "O 1.59 2.11 0.53", "O -1.59 2.11 0.53", "O 0.00 2.98 2.74", "O 1.55 0.27 2.75", "O 0.00 -0.70 0.51", "O -1.55 0.27 2.75"]}, "Bader_charges_and_volumes_in_HSE06": "Zr +2.63 e and 11.4 Å³; Hf +2.73 e and 10.4 Å³; the perfect host's La +2.13 e and 18.6 Å³; the perfect host's O -1.42 e and 14.8 Å³", "elastic_dipole_eV": {"HSE06": [-10.6, -17.2, -1.1, 0.0, 0.0, 0.0], "DD-r²SCAN": [-13.2, -20.1, -2.1, -0.2, 0.0, 0.0], "r²SCAN": [-13.4, -19.8, -0.7, -0.1, 0.0, 0.0]}, "relaxation_volume_Å3": {"HSE06": -8.2, "DD-r²SCAN": -9.8, "r²SCAN": -9.0}, "relaxation_volume_with_the_Fermi_level_at_the_conduction_band_Å3": {"HSE06": -6.6, "DD-r²SCAN": -8.9, "r²SCAN": -8.4}, "slopes_of_the_formation_energy": {"meV_per_%_of_biaxial_strain": {"(0 0 1)": {"HSE06": 265, "DD-r²SCAN": 307, "r²SCAN": 322}}, "meV_per_%_of_strain_under_uniaxial_stress": {"[1 0 0]": {"HSE06": -10, "DD-r²SCAN": 1, "r²SCAN": 9}, "[1 1 0], [0 1 0]": {"HSE06": 72, "DD-r²SCAN": 88, "r²SCAN": 88}}}}, {"charge": 0, "net_spin_μB": 0, "structure_in_HSE06": {"point_group_within_0.1_Å": "1", "in_words": "One Hf has 6 O at 2.09 to 2.16 Å, and lies 0.22 Å from a site of La, which in the perfect crystal has 7 neighbours at a mean 2.53 Å. One Zr has 5 O at 2.07 to 2.18 Å, and lies 0.36 Å from a site of La, which in the perfect crystal has 7 neighbours at a mean 2.53 Å. The host's other largest moves are O by 1.03 Å, O by 0.54 Å, O by 0.52 Å and O by 0.51 Å.", "nearest_atoms_Å": ["Hf -1.12 -0.63 1.56", "Zr 1.12 0.63 -1.55", "O 2.60 -0.76 -1.16", "O 0.65 2.61 -1.18", "O 0.43 0.24 0.48", "O 2.48 1.41 -2.96", "O -2.70 0.31 0.54", "O -1.10 -2.49 0.55", "O -0.68 -0.39 -2.01", "O -1.08 1.17 2.71", "O 0.44 -1.52 2.74", "O -2.71 -1.53 2.72"]}, "Bader_charges_and_volumes_in_HSE06": "Hf +2.71 e and 10.3 Å³; Zr +2.11 e and 14.9 Å³", "elastic_dipole_eV": {"HSE06": [-11.2, -6.0, 0.9, -0.4, -0.1, -4.5], "DD-r²SCAN": [-14.4, -8.8, -0.9, -0.1, 0.2, -4.8], "r²SCAN": [-13.7, -8.5, -1.1, -0.3, -0.1, -4.3]}, "relaxation_volume_Å3": {"HSE06": -3.8, "DD-r²SCAN": -6.4, "r²SCAN": -6.5}, "slopes_of_the_formation_energy": {"meV_per_%_of_biaxial_strain": {"(0 0 1)": {"HSE06": 182, "DD-r²SCAN": 220, "r²SCAN": 208}}, "meV_per_%_of_strain_under_uniaxial_stress": {"[1 0 0]": {"HSE06": 70, "DD-r²SCAN": 86, "r²SCAN": 80}, "[1 1 0]": {"HSE06": 76, "DD-r²SCAN": 88, "r²SCAN": 80}, "[0 1 0]": {"HSE06": -53, "DD-r²SCAN": -47, "r²SCAN": -40}}}}, {"charge": -1, "net_spin_μB": 1, "structure_in_HSE06": {"point_group_within_0.04_Å": "m", "in_words": "One Zr has 5 O at 2.06 to 2.30 Å, and lies 0.32 Å from a site of La, which in the perfect crystal has 7 neighbours at a mean 2.53 Å. One Hf has 6 O at 2.09 to 2.17 Å, and lies 0.24 Å from a site of La, which in the perfect crystal has 7 neighbours at a mean 2.53 Å. The host's other largest moves are O by 0.97 Å, O by 0.57 Å, O by 0.50 Å and O by 0.50 Å. The largest moments, in μB, are 0.40 on Zr.", "nearest_atoms_Å": ["Zr 0.00 -1.29 -1.62", "Hf 0.00 1.29 1.60", "O 1.93 -1.89 -1.24", "O -1.93 -1.89 -1.23", "O 0.00 -0.47 0.47", "O 1.62 2.21 0.60", "O -1.62 2.21 0.60", "O 1.53 0.35 2.79", "O -1.53 0.35 2.79", "O 0.00 3.11 2.79", "O 0.00 0.88 -1.97", "O 0.00 -3.09 -3.04", "O 2.43 0.24 -3.38", "O -2.43 0.24 -3.38"]}, "Bader_charges_and_volumes_in_HSE06": "Zr +1.81 e and 17.0 Å³; Hf +2.71 e and 10.3 Å³", "elastic_dipole_eV": {"HSE06": [-3.9, -14.6, -2.5, -0.7, 0.0, 0.0], "DD-r²SCAN": [-6.1, -17.1, -4.0, -1.1, 0.0, 0.0], "r²SCAN": [-5.5, -15.7, -4.5, -0.8, 0.0, 0.0]}, "relaxation_volume_Å3": {"HSE06": -6.9, "DD-r²SCAN": -9.0, "r²SCAN": -9.3}, "relaxation_volume_with_the_Fermi_level_at_the_conduction_band_Å3": {"HSE06": -7.8, "DD-r²SCAN": -9.5, "r²SCAN": -9.6}, "slopes_of_the_formation_energy": {"meV_per_%_of_biaxial_strain": {"(0 0 1)": {"HSE06": 155, "DD-r²SCAN": 181, "r²SCAN": 154}}, "meV_per_%_of_strain_under_uniaxial_stress": {"[1 0 0]": {"HSE06": -69, "DD-r²SCAN": -63, "r²SCAN": -59}, "[1 1 0], [0 1 0]": {"HSE06": 74, "DD-r²SCAN": 84, "r²SCAN": 74}}}}], "levels": [{"transition": "(+2/0)", "above_the_valence_band_eV": {"HSE06": 4.54, "DD-r²SCAN": 5.08, "r²SCAN": 3.78}, "growth_of_its_distance_from_the_valence_band_meV_per_GPa": {"HSE06": 14, "DD-r²SCAN": 11, "r²SCAN": 8}, "growth_of_its_distance_from_the_conduction_band_meV_per_GPa": {"HSE06": -9, "DD-r²SCAN": -8, "r²SCAN": -6}}, {"transition": "(0/-1)", "above_the_valence_band_eV": {"HSE06": 5.01, "DD-r²SCAN": 5.46, "r²SCAN": 4.15}, "growth_of_its_distance_from_the_valence_band_meV_per_GPa": {"HSE06": -20, "DD-r²SCAN": -16, "r²SCAN": -17}, "growth_of_its_distance_from_the_conduction_band_meV_per_GPa": {"HSE06": 25, "DD-r²SCAN": 19, "r²SCAN": 19}}], "agreement_of_the_methods": "Each of the defect's volumes and slopes has 3 methods. Of the 19 that aren't close to zero, they differ on the sign of 1 (the uniaxial slope for the charge +2 on [1 0 0]), and their range is a median 19% of the largest size. They differ on the order of the charges' volumes.", "series_in_HSE06": {"hydrostatic_pressure": {"volume_change_%": [-1.5, 0.0, 1.5], "pressure_GPa": [1.81, 0.0, -1.7], "band_gap_eV": [5.284, 5.28, 5.272], "charge_+2": {"change_in_formation_energy_meV": [-100, 0, 78], "the_same_at_the_conduction_band_meV": [-92, 0, 63], "mean_distance_from_Zr_to_its_5_nearest_O_Å": [2.07, 2.073, 2.075], "mean_distance_from_Hf_to_its_6_nearest_O_Å": [2.136, 2.139, 2.142]}, "charge_0": {"change_in_formation_energy_meV": [-58, 0, 22], "mean_distance_from_Hf_to_its_6_nearest_O_Å": [2.125, 2.127, 2.129], "mean_distance_from_Zr_to_its_5_nearest_O_Å": [2.107, 2.109, 2.11]}, "charge_-1": {"change_in_formation_energy_meV": [-92, 0, 63], "mean_distance_from_Zr_to_its_5_nearest_O_Å": [2.166, 2.172, 2.178], "mean_distance_from_Hf_to_its_6_nearest_O_Å": [2.129, 2.131, 2.134]}, "(+2/0)_above_the_valence_band_eV": [4.562, 4.541, 4.512], "(0/-1)_above_the_valence_band_eV": [4.977, 5.011, 5.052]}, "biaxial_strain_on_(0 0 1)": {"strain_%": [-2.0, -1.0, 0.0, 1.0, 2.0], "stress_GPa": [-5.24, -2.52, 0.0, 2.3, 4.39], "volume_change_per_unit_strain": 0.79, "band_gap_eV": [5.377, 5.353, 5.28, 5.163, 5.05], "rise_of_the_valence_top_beyond_its_mean_slope_meV": [62, 15, 0, 29, 56], "charge_+2": {"change_in_formation_energy_meV": [-500, -260, 0, 301, 538], "the_same_at_the_conduction_band_meV": [-305, -114, 0, 67, 78], "mean_distance_from_Zr_to_its_5_nearest_O_Å": [2.07, 2.071, 2.073, 2.074, 2.074], "mean_distance_from_Hf_to_its_6_nearest_O_Å": [2.134, 2.137, 2.139, 2.141, 2.143]}, "charge_0": {"change_in_formation_energy_meV": [-442, -203, 0, 159, 266], "mean_distance_from_Hf_to_its_6_nearest_O_Å": [2.123, 2.125, 2.127, 2.129, 2.13], "mean_distance_from_Zr_to_its_5_nearest_O_Å": [2.102, 2.105, 2.109, 2.111, 2.112]}, "charge_-1": {"change_in_formation_energy_meV": [-452, -191, 0, 103, 155], "mean_distance_from_Zr_to_its_5_nearest_O_Å": [2.164, 2.169, 2.172, 2.176, 2.177], "mean_distance_from_Hf_to_its_6_nearest_O_Å": [2.126, 2.129, 2.131, 2.133, 2.135]}, "(+2/0)_above_the_valence_band_eV": [4.57, 4.57, 4.541, 4.47, 4.405], "(0/-1)_above_the_valence_band_eV": [5.001, 5.023, 5.011, 4.955, 4.9]}, "uniaxial_stress_along_[1 0 0]_unless_another_is_named": {"strain_%": [-1.0, 0.0, 1.0], "stress_GPa": [-0.83, 0.0, 0.81], "volume_change_per_unit_strain": 0.13, "band_gap_eV": [5.257, 5.28, 5.249], "rise_of_the_valence_top_beyond_its_mean_slope_meV": [35, 0, 14], "charge_+2": {"direction": ["[1 1 0]", null, "[1 0 0]"], "change_in_formation_energy_meV": [-18, 0, -1], "the_same_at_the_conduction_band_meV": [-63, 0, -63], "mean_distance_from_Zr_to_its_5_nearest_O_Å": [2.071, 2.073, 2.07], "mean_distance_from_Hf_to_its_6_nearest_O_Å": [2.139, 2.139, 2.14]}, "charge_0": {"direction": ["[1 1 0]", null, "[0 1 0]"], "change_in_formation_energy_meV": [-85, 0, -64], "mean_distance_from_Hf_to_its_6_nearest_O_Å": [2.126, 2.127, 2.127], "mean_distance_from_Zr_to_its_5_nearest_O_Å": [2.108, 2.109, 2.109]}, "charge_-1": {"direction": ["[1 1 0]", null, "[1 0 0]"], "change_in_formation_energy_meV": [-117, 0, -90], "mean_distance_from_Zr_to_its_5_nearest_O_Å": [2.171, 2.172, 2.171], "mean_distance_from_Hf_to_its_6_nearest_O_Å": [2.131, 2.131, 2.132]}, "(+2/0)_above_the_valence_band_eV": [4.507, 4.541, 4.51], "(0/-1)_above_the_valence_band_eV": [4.979, 5.011, 4.985]}}, "run_times": ["HSE06 relaxation and search for lower states of the perfect supercell, in the DFT code (120 atoms): 48 s on one H200.", "HSE06 relaxation and search for lower states, in the DFT code, 3 runs (120 atoms): 34 to 47 s each on one H100.", "HSE06 relaxations and searches for lower states under strain of the perfect supercell, in the DFT code, 5 runs (120 atoms): 47 to 87 s each on one H200.", "HSE06 relaxations and searches for lower states under strain, in the DFT code, 3 runs (120 atoms): 206 to 286 s each on one H100.", "DD-r²SCAN relaxation and search for lower states of the perfect supercell, in the DFT code (120 atoms): 39 s on one H200.", "DD-r²SCAN relaxation and search for lower states, in the DFT code, 3 runs (120 atoms): 44 to 62 s each on one H100.", "r²SCAN relaxation and search for lower states of the perfect supercell, in the DFT code (120 atoms): 177 s on 8 vCPUs (AMD EPYC).", "r²SCAN relaxation and search for lower states, in the DFT code, 3 runs (120 atoms): 352 to 638 s each on 8 vCPUs (AMD EPYC 9755)."]}